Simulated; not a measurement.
{"material": "P2₁/m ZrSe₃(001) on Pnma LaCrO₃(001)", "family": "junctions of semiconductors and insulators", "design": {"substrate": "LaCrO3", "film": "ZrSe3", "fit": 1}, "method": "One abrupt interface between two stoichiometric slabs in vacuum, at 0 K, with the film strained to the substrate. Indices are on the axes of each space group's standard setting. Each crystal was relaxed beforehand in r²SCAN+rVV10 in VASP. The learned potential PET-MAD ranked its faces and endings, and with D3 chose the arrangement, and but for magnetic metals and some other magnets set the film's thinning and inner displacements and each slab's far face, which DFT holds as they are. r²SCAN+rVV10 in our DFT code (PAW, 480 eV, dipole correction) relaxed up to 6 Å on each side of the interface, and the same atoms of each slab alone, for up to three pairs of endings. The values are those of the pair with the highest work of separation less the cost of its two cuts, which is the potential's less what the bare slabs gain in DFT. Band edges are those of the unstrained bulk crystals in HSE06, plus any spin–orbit shift from r²SCAN in VASP, lined up by the atoms' potentials in each slab's middle, and followed to the interface along any field there.", "check_against_measurements": {"summary": "The valence offsets were compared with published measurements on 103 pairs, whatever face was measured, and the conduction offsets on 40, many of them derived from measured gaps. They were 0.91 and 0.93 eV off (root mean square). Half of the valence offsets were within 0.38 eV, but 19 missed by over 1 eV, and the worst by 3.9 eV. Sorted afterwards, those with a face that is said to be made neutral by a partly filled plane, or with a warning of a field, did no better than predicting no change, and those with a gap of over 6 eV were about 1.2 eV off. The work and the dipole are unchecked. About a fifth of the library was added after this comparison: most of its magnets, ordered alloys and semimetals, every crystal of over 24 atoms, and those with Pr, Nd or a noble gas.", "properties": {"valence offset": {"bar": "missed, with a mean error in a change of 0.92 eV, against a bar of 0.35 and 1.76 for predicting no change", "least_change_taken_as_resolved": "0.95 eV"}, "conduction offset": {"bar": "missed, with a mean error in a change of 0.70 eV, against a bar of 0.35 and 1.42 for predicting no change", "least_change_taken_as_resolved": "0.95 eV"}}}, "warnings": ["HSE06 can miss a magnet's gap by over 1 eV. It makes those of iron(III)'s and chromium(III)'s oxides too wide, and those of manganese(II)'s compounds too narrow.", "Nothing tests how far the two crystals would react in time, or whether this interface could be grown. Other faces, endings or oxygen contents can give very different values."], "caution": "Some of these results are doubtful; see the notes after them.", "substrate": {"formula": "LaCrO3", "space_group": "Pnma", "lattice_lengths_A": [5.47, 7.74, 5.513], "face": "(001)", "cells_in_the_ending": 1, "outer_planes_before_relaxing": "O₂, O at 1.1 Å, La₂Cr₂ at 1.5 Å, O at 1.9 Å (the cut goes through a plane of O₄, and leaves it partly filled, with O₂)", "on_the_relaxed_bare_face": "each element's outermost atom lies at a depth of 0.0 Å for O, 0.9 Å for La and 1.0 Å for Cr", "space_group_note": "The group is that without the spins. The cell was relaxed in a magnetic order of lower symmetry.", "hse06_gap_eV": 4.41, "r2scan_rvv10_gap_without_spin_orbit_coupling_eV": 2.45, "spin_orbit_coupling_included": false, "bare_ionisation_energy_eV": 6.42, "bare_electron_affinity_eV": 2.02}, "film": {"formula": "ZrSe3", "space_group": "P2_1/m", "lattice_lengths_A": [5.418, 3.761, 9.544], "face": "(001)", "cells_in_the_ending": 1, "outer_planes_before_relaxing": "Se₂, Zr at 1.7 Å, Se at 2.6 Å", "on_the_relaxed_bare_face": "each element's outermost atom lies at a depth of 0.0 Å for Se and 1.6 Å for Zr", "note": "The lattice lengths are the unstrained crystal's, and the bare levels the strained film's.", "hse06_gap_eV": 0.95, "r2scan_rvv10_gap_without_spin_orbit_coupling_eV": 0.56, "spin_orbit_coupling_included": true, "bare_ionisation_energy_eV": 5.76, "bare_electron_affinity_eV": 4.82}, "fit": "2 cells of ZrSe₃(001) on 1 of LaCrO₃(001), with [100] along [100], in 42.3 Å² and 118 atoms; the film is strained by +2.9% and +1.0% in the plane and −0.6% along its normal", "values": {"valence_offset_eV": 0.46, "conduction_offset_eV": -3.0, "work_of_separation_J_per_m2": 0.41, "shortest_distance_across_A": 3.21, "interface_dipole_eV": -0.2, "alignment": "straddling (type I), with the lower conduction edge in ZrSe₃ and the higher valence edge in ZrSe₃"}, "standard_errors": {"work_of_separation_J_per_m2": 0.02, "valence_offset_eV": 0.21, "conduction_offset_eV": 0.21, "interface_dipole_eV": 0.2, "shortest_distance_across_A": 0.08}, "definitions": {"valence_offset_eV": "The film's valence edge less the substrate's.", "conduction_offset_eV": "The film's conduction edge less the substrate's.", "work_of_separation_J_per_m2": "The energy to part the interface into two relaxed slabs, with the film still strained.", "shortest_distance_across_A": "The shortest distance between an atom of the substrate and one of the film.", "interface_dipole_eV": "How far joining raises the film's levels against the substrate's, from where a common vacuum level puts them.", "standard_errors": "Rough allowances for tied endings, a field in a slab, charge in r²SCAN's bands or a semimetal's gap on the k-mesh. They aren't statistical, and leave out the method's own error."}, "search": ["the learned potential PET-MAD, with D3's dispersion, relaxed 48 placings of 2 pairs of endings, and has a work of separation of 0.49 J/m² for this one", "LaCrO₃ ends, before relaxing and in one cell of its face, in O₂, O at 1.1 Å, La₂Cr₂ at 1.5 Å, O at 1.9 Å (the cut goes through a plane of O₄, and leaves it partly filled, with O₂)", "ZrSe₃ ends, before relaxing and in one cell of its face, in Se₂, Zr at 1.7 Å, Se at 2.6 Å", "the potential has no spin, and was given Ga in place of Cr"], "other_endings": ["in the same DFT with LaCrO₃ ending in O₂, O at 0.9 Å, La₂Cr₂ at 1.2 Å, O at 1.6 Å (the cut goes through a plane of O₄, and leaves it partly filled, with O₂), which ranks 0.00 J/m² behind: valence offset +0.32 eV, conduction offset −3.14 eV, dipole −0.17 eV and work of separation 0.45 J/m², with a bare ionisation energy of 6.26 eV for LaCrO₃ and Se–O nearest across (its joined cell's furthest atom, of O, moved 0.47 Å; less sure, for charge in r²SCAN's own bands)", "another pair of endings ties with the first, in this ranking or in the potential's alone, so its values could have come first"], "bonding": "shortest distance across 3.21 Å (Se–O, the film's atom first); contacts within 1.17 times their covalent radii and 0.7 Å of both atoms' shortest: Se–La 9.4 per nm² at 3.65–3.80 Å", "magnetism": ["bulk LaCrO₃ is antiferromagnetic, with 2.7 µB on Cr, which came lowest from 4 collinear starts in VASP's r²SCAN before it was relaxed, by 28 meV for each magnetic atom; longer and non-collinear orders weren't tried, and the real crystal's may differ", "in our DFT code's spheres, which differ from VASP's, its magnetic atoms nearest the interface have 2.2 µB on Cr, against 2.2 µB on Cr at the bare face; inside the slab they have 2.3 µB on Cr", "LaCrO₃'s cells are counted as magnetic ones, and its slab's moments needn't cancel", "LaCrO₃'s edges leave out spin–orbit coupling", "with spins started as in the bulk, the joined cell has 0.0 µB, and its parts 0.0"], "moments_of_the_structures_atoms_bohr_magnetons": [0.03, -0.05, 0.02, -0.0, 2.18, -2.18, -0.0, 0.04, -0.05, 0.0, 0.0, -0.04, 0.01, -0.0, -2.26, 2.28, 0.0, 0.02, 0.01, 0.01, 0.0, -0.0, -0.0, 0.0, 2.28, -2.32, 0.0, -0.0, -0.0, -0.0, -0.0, 0.0, 0.0, -0.0, -2.32, 2.32, -0.0, 0.0, 0.0, 0.0, -0.0, -0.01, -0.0, 0.0, 2.29, -2.31, 0.0, -0.0, -0.0, 0.0, -0.0, 0.0, 0.0, -0.0, -2.29, 2.3, 0.0, 0.0, -0.0, -0.01, 0.0, 0.0, -0.0, 0.0, 2.2, -2.21, -0.0, -0.0, -0.03, 0.03, 0.0, -0.0, 0.0, -0.0, -0.0, 0.0, -0.0, 0.0, 0.0, 0.0, 0.0, 0.0, 0.0, -0.0, 0.0, 0.0, -0.0, -0.0, 0.0, 0.0, 0.0, -0.0, -0.0, -0.0, -0.0, 0.0, 0.0, -0.0, -0.0, -0.0, -0.0, -0.0, 0.0, -0.0, 0.0, 0.0, 0.0, 0.0, -0.0, 0.0, -0.0, 0.0, 0.0, 0.0, -0.0, 0.0, -0.0, 0.0], "structure": {"cell_A": [[5.47, 0.0, 0.0], [0.0, 7.74, 0.0], [0.0, 0.0, 60.48]], "symbols": "O O O La Cr Cr La O O O O O O La Cr Cr La O O O O O O La Cr Cr La O O O O O O La Cr Cr La O O O O O O La Cr Cr La O O O O O O La Cr Cr La O O O O O O La Cr Cr La O O O Se Se Zr Se Se Zr Se Se Se Se Zr Se Se Zr Se Se Se Se Zr Se Se Zr Se Se Se Se Zr Se Se Zr Se Se Se Se Zr Se Se Zr Se Se Se Se Zr Se Se Zr Se Se", "substrate_atoms": 70, "positions_from_the_learned_potential_A": [[3.45, 3.74, 7.26], [1.65, 0.0, 7.24], [0.12, 5.61, 7.92], [2.62, 1.83, 8.29], [5.08, 3.85, 8.24], [0.14, 7.61, 8.3], [2.56, 5.69, 8.21], [0.04, 2.01, 8.42], [3.95, 7.51, 9.18], [4.21, 4.1, 9.88], [1.15, 7.55, 9.94], [1.42, 4.06, 9.73], [2.77, 1.89, 10.71], [5.42, 5.77, 11.05], [2.75, 3.86, 11.09], [2.71, 0.0, 11.11], [0.05, 2.0, 11.02], [2.8, 5.84, 11.42], [4.27, 0.26, 12.26], [4.19, 3.57, 12.42], [1.5, 0.29, 12.59], [1.5, 3.58, 12.59], [0.04, 5.8, 13.46], [2.85, 1.94, 13.81], [0.0, 3.87, 13.84], [0.0, 0.0, 13.84], [2.62, 5.8, 13.87], [5.43, 1.94, 14.22], [3.97, 7.45, 15.09], [3.97, 4.16, 15.09], [1.24, 7.45, 15.35], [1.24, 4.16, 15.35], [2.69, 1.94, 16.21], [5.36, 5.8, 16.57], [2.74, 3.87, 16.6], [2.74, 0.0, 16.6], [0.11, 1.94, 16.62], [2.78, 5.8, 16.98], [4.23, 0.29, 17.84], [4.23, 3.58, 17.84], [1.5, 0.29, 18.11], [1.5, 3.58, 18.11], [0.04, 5.8, 18.97], [2.85, 1.94, 19.33], [0.0, 3.87, 19.35], [0.0, 0.0, 19.35], [2.62, 5.8, 19.38], [5.43, 1.94, 19.74], [3.89, 7.49, 20.51], [4.11, 4.11, 20.75], [1.17, 7.5, 20.92], [1.39, 4.16, 20.68], [2.73, 1.93, 21.81], [5.43, 5.75, 22.15], [2.72, 3.88, 22.13], [2.72, 7.73, 22.11], [0.0, 1.94, 22.12], [2.71, 5.82, 22.44], [4.34, 0.12, 23.15], [3.95, 3.74, 23.7], [1.54, 0.18, 23.84], [1.16, 3.69, 23.21], [0.01, 5.78, 24.71], [2.79, 1.96, 25.04], [0.23, 3.84, 24.83], [5.29, 0.04, 24.8], [2.75, 5.82, 24.9], [5.38, 1.98, 25.07], [3.74, 7.68, 25.85], [1.81, 3.91, 25.87], [4.44, 3.84, 53.23], [1.31, 3.86, 53.24], [0.14, 1.91, 51.63], [2.88, 1.91, 50.64], [0.14, 3.85, 49.67], [2.88, 3.85, 48.7], [1.7, 2.0, 47.1], [4.03, 1.82, 47.05], [0.24, 3.93, 43.85], [2.57, 3.75, 43.82], [1.39, 1.91, 42.21], [4.13, 1.91, 41.25], [1.39, 3.84, 40.26], [4.12, 3.85, 39.29], [2.94, 2.0, 37.69], [5.28, 1.82, 37.65], [1.48, 3.93, 34.45], [3.82, 3.75, 34.41], [2.64, 1.91, 32.81], [5.38, 1.91, 31.83], [2.66, 3.85, 30.85], [5.43, 3.85, 29.89], [4.2, 1.99, 28.31], [1.07, 1.84, 28.29], [4.44, 7.71, 53.23], [1.31, 7.73, 53.24], [0.14, 5.78, 51.63], [2.88, 5.78, 50.64], [0.14, 7.72, 49.67], [2.88, 7.72, 48.7], [1.7, 5.87, 47.1], [4.03, 5.69, 47.05], [0.24, 0.06, 43.85], [2.57, 7.62, 43.82], [1.39, 5.78, 42.21], [4.13, 5.78, 41.25], [1.39, 7.71, 40.26], [4.12, 7.72, 39.29], [2.94, 5.87, 37.69], [5.28, 5.69, 37.65], [1.48, 0.06, 34.45], [3.82, 7.62, 34.41], [2.64, 5.78, 32.81], [5.38, 5.79, 31.83], [2.63, 7.71, 30.85], [5.34, 7.72, 29.89], [4.22, 5.69, 28.28], [1.09, 5.88, 28.28]], "relaxed_positions_A": [[3.45, 3.74, 7.26], [1.65, 0.0, 7.24], [0.12, 5.61, 7.92], [2.62, 1.83, 8.29], [5.08, 3.85, 8.24], [0.14, 7.61, 8.3], [2.56, 5.69, 8.21], [0.04, 2.01, 8.42], [3.95, 7.51, 9.18], [4.21, 4.1, 9.88], [1.15, 7.55, 9.94], [1.42, 4.06, 9.73], [2.77, 1.89, 10.71], [5.42, 5.77, 11.05], [2.75, 3.86, 11.09], [2.71, 0.0, 11.11], [0.05, 2.0, 11.02], [2.8, 5.84, 11.42], [4.27, 0.26, 12.26], [4.19, 3.57, 12.42], [1.5, 0.29, 12.59], [1.5, 3.58, 12.59], [0.04, 5.8, 13.46], [2.85, 1.94, 13.81], [0.0, 3.87, 13.84], [0.0, 0.0, 13.84], [2.62, 5.8, 13.87], [5.43, 1.94, 14.22], [3.97, 7.45, 15.09], [3.97, 4.16, 15.09], [1.24, 7.45, 15.35], [1.24, 4.16, 15.35], [2.69, 1.94, 16.21], [5.36, 5.8, 16.57], [2.74, 3.87, 16.6], [2.74, 0.0, 16.6], [0.11, 1.94, 16.62], [2.78, 5.8, 16.98], [4.23, 0.29, 17.84], [4.23, 3.58, 17.84], [1.5, 0.29, 18.11], [1.5, 3.58, 18.11], [0.04, 5.8, 18.97], [2.85, 1.94, 19.33], [0.0, 3.87, 19.35], [0.0, 0.0, 19.35], [2.62, 5.8, 19.38], [5.43, 1.94, 19.74], [3.9, 7.5, 20.54], [4.11, 4.13, 20.74], [1.18, 7.5, 20.91], [1.38, 4.15, 20.7], [2.73, 1.94, 21.81], [5.42, 5.77, 22.13], [2.71, 3.88, 22.11], [2.71, 7.73, 22.11], [0.02, 1.92, 22.11], [2.72, 5.81, 22.41], [4.36, 0.11, 23.17], [3.94, 3.73, 23.68], [1.55, 0.2, 23.72], [1.13, 3.71, 23.24], [0.02, 5.81, 24.69], [2.74, 1.95, 24.94], [0.16, 3.83, 24.82], [5.29, 0.04, 24.8], [2.7, 5.81, 24.84], [5.42, 1.94, 25.06], [3.68, 7.69, 25.8], [1.78, 3.9, 25.84], [4.45, 3.84, 53.22], [1.31, 3.86, 53.23], [0.15, 1.91, 51.62], [2.89, 1.91, 50.63], [0.15, 3.85, 49.66], [2.88, 3.85, 48.69], [1.7, 2.0, 47.09], [4.03, 1.82, 47.04], [0.24, 3.93, 43.84], [2.58, 3.76, 43.8], [1.4, 1.91, 42.2], [4.13, 1.91, 41.24], [1.39, 3.85, 40.24], [4.13, 3.85, 39.28], [2.95, 2.0, 37.68], [5.28, 1.82, 37.64], [1.49, 3.93, 34.44], [3.82, 3.76, 34.4], [2.64, 1.91, 32.8], [5.38, 1.91, 31.84], [2.66, 3.85, 30.84], [5.42, 3.84, 29.88], [4.2, 1.96, 28.29], [1.08, 1.86, 28.28], [4.45, 7.71, 53.22], [1.31, 7.73, 53.23], [0.15, 5.78, 51.62], [2.89, 5.78, 50.63], [0.15, 7.72, 49.66], [2.88, 7.72, 48.69], [1.7, 5.87, 47.09], [4.03, 5.69, 47.04], [0.24, 0.06, 43.84], [2.58, 7.63, 43.8], [1.4, 5.78, 42.2], [4.13, 5.78, 41.24], [1.39, 7.72, 40.24], [4.13, 7.72, 39.28], [2.95, 5.87, 37.68], [5.28, 5.69, 37.64], [1.49, 0.06, 34.44], [3.82, 7.63, 34.4], [2.64, 5.78, 32.8], [5.38, 5.78, 31.84], [2.63, 7.72, 30.84], [5.34, 7.72, 29.88], [4.21, 5.7, 28.26], [1.09, 5.87, 28.28]], "largest_force_eV_per_A": 0.072}, "notes_on_the_results": {"warnings": ["The slab of LaCrO₃ carries a field, by which its levels are put 0.12 eV higher at the interface than in its middle. The values are less sure for that.", "LaCrO₃'s bare levels, and so the dipole, are those of its partly filled plane, and may be far from a real surface's. So may the line-up, where the crystals hardly bond.", "In r²SCAN's narrower gaps the two crystals' bands overlap, so charge that passes between them may make the offsets too small."]}, "run_times": ["structure search with the learned potential PET-MAD and D3 (118 atoms): 290 s on 16 vCPUs (AMD EPYC).", "r²SCAN+rVV10 potentials and edges of a bulk crystal in our DFT code, 2 runs (8 to 20 atoms): 10 to 41 s each on 16 vCPUs (AMD EPYC, Intel Xeon).", "HSE06 band edges of a bulk crystal in our DFT code, 2 runs (8 to 20 atoms): 9 to 23 s each on 16 vCPUs (AMD EPYC).", "r²SCAN+rVV10 relaxation of a slab in our DFT code, 5 runs (48 to 118 atoms): 66 to 2,033 s each on 16 vCPUs (AMD EPYC, Intel Xeon).", "r²SCAN+rVV10 single point of a slab in our DFT code, 5 runs (48 to 118 atoms): 57 to 1,503 s each on 16 vCPUs (AMD EPYC, Intel Xeon)."]}